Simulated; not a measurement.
{"formula": "CuNiMn4Se8", "space_group": "F-43m", "property": "plasma frequency and Fermi velocity", "method": {"name": "r²SCAN", "program": "The DFT code and BoltzTraP2 26.3.1", "known_error": "In our tests on 28 metals, its plasma frequencies missed the measured ones by 13% in the median and were mostly too high, most of all in the magnets Fe and FeSn, at 1.7 and 2.6 times the measured."}, "notes": ["BoltzTraP2 interpolated the bands from 73 irreducible k-points. The sums over the Fermi surface are at 300 K, without spin–orbit coupling. The plasma frequency is Drude's, unscreened. All electrons are taken to have one mean free path λ, which isn't calculated. Correlations that make electrons heavier are left out.", "These are the figures of the magnetic order that is given, and can change much with that order.", "The remaining notes are on the crystal's structure and ground state.", "Without a U, r²SCAN can turn an insulating sulfide or selenide with moments into a metal, as r²SCAN did GaV₄S₈ in our tests, though most such metals had no gap in HSE06 either.", "r²SCAN can give a metal moments that are too large, or that the real one lacks, and can choose the wrong order."], "values": {"plasma_frequency_eV": 2.22, "rms_fermi_velocity_1e5_m_per_s": 2.7, "resistivity_times_mean_free_path_1e-16_ohm_m2": 33.0, "spin_polarisation_of_current_percent": 99}, "structure": {"cell": {"a": 10.426}, "sites": [["Cu", "4a", 0, 0, 0], ["Ni", "4c", 0.25, 0.25, 0.25], ["Mn", "16e", 0.6252, 0.6252, 0.6252], ["Se", "16e", 0.3796, 0.3796, 0.3796], ["Se", "16e", 0.8689, 0.8689, 0.8689]], "relaxed_in": "r²SCAN", "starting_structure": "a guess, made by putting other elements into another crystal's structure, and relaxing or resizing it with learned potentials"}, "ground_state": {"method": "r²SCAN", "program": "dft", "energy_above_hull_meV_per_atom": 10, "magnetic_order": "ferrimagnetic"}, "notes_on_the_results": {"notes": ["The mean plasma frequency is 2.21 eV for the majority spin and 0.15 eV for the minority spin, which add in squares. In these sums the two spins have 0.52 and 0.01 states per eV and atom, with root-mean-square velocities of 2.71 and 1.77 × 10⁵ m/s. With one relaxation time, the current's spin polarisation is 99%, in favour of the majority spin."]}, "run_times": {"this_property": ["r²SCAN single point with band energies, 5 runs (14 atoms, 7×7×7 k-mesh, spin-polarised): from 24 s (bands at 35 k-points) to 1.8 min (bands at 320 k-points) on 16 vCPUs (AMD EPYC), summing to 4.7 min.", "BoltzTraP2, band interpolation and Boltzmann transport, 3 runs (14 atoms, 12 bands): from 4 s (35 irreducible k-points) to 5 s (20 irreducible k-points) on 4 vCPUs (AMD EPYC), summing to 13 s.", "Together these used 76 vCPU-minutes."]}}